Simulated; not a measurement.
{"series": "Ions by the loss of Me from SiMeₙ(NMe2), in the gas", "what_changes": "the number of Me ligands, n", "about": "These values are gathered from the members' own records, and the series may have further members that aren't given here. A pair of members is compared in the methods that have both. The methods disagree on it if two put it in opposite orders, each by more than any stated margin, and it's otherwise too close to tell if one is within that margin. Signs are counted likewise. A percentage is null where the mean size is within the margin. Agreement between methods doesn't show that they're right.", "quantities": [{"quantity": "the threshold at 0 K of dissociative attachment, with the electron on what is lost, in eV", "methods_and_checks": ["A threshold is the least energy that an electron has to bring for the parts at rest, with no barrier or resonance calculated, and a negative one means that the step gives out energy. Single points in PySCF, in a triple-zeta basis with diffuse functions (quadruple zeta for CCSD(T)), on ωB97X-D3(BJ) structures, with a shared spin–orbit shift and, unless the value is vertical, zero-point energy. A member may never have been made. Each ion has the lowest form that any start reached. Other isomers weren't searched for, and may lie lower. Thresholds of attachment aren't checked against measurements."], "members": [{"member": "e⁻ + SiMe2(NMe2) → SiMe(NMe2) + CH3⁻", "ωB97M-V": 1.89, "PBE0-D3(BJ)": 2.24, "r²SCAN-D4": 2.24, "B2GP-PLYP-D3(BJ)": 2.07, "CCSD(T)": 1.93}, {"member": "e⁻ + SiMe3(NMe2) → SiMe2(NMe2) + CH3⁻", "ωB97M-V": 3.89, "PBE0-D3(BJ)": 3.77, "r²SCAN-D4": 3.65, "B2GP-PLYP-D3(BJ)": 3.82, "CCSD(T)": 3.8}], "agreement": {"margin": 0.05, "all methods": {"on_each_member's_sign": {"agree": 2, "disagree": 0}, "on_each_pair's_order": {"agree": 1, "disagree": 0}}, "PBE0-D3(BJ) against ωB97M-V": {"on_each_member's_sign": {"agree": 2, "disagree": 0}, "on_each_pair's_order": {"agree": 1, "disagree": 0}, "mean_difference": 0.115, "mean_absolute_difference_as_percent_of_the_mean_size": 8.1, "mean_absolute_difference_in_changes_between_members_as_percent_of_their_mean_size": 23.5}, "r²SCAN-D4 against ωB97M-V": {"on_each_member's_sign": {"agree": 2, "disagree": 0}, "on_each_pair's_order": {"agree": 1, "disagree": 0}, "mean_difference": 0.055, "mean_absolute_difference_as_percent_of_the_mean_size": 10.2, "mean_absolute_difference_in_changes_between_members_as_percent_of_their_mean_size": 29.5}, "B2GP-PLYP-D3(BJ) against ωB97M-V": {"on_each_member's_sign": {"agree": 2, "disagree": 0}, "on_each_pair's_order": {"agree": 1, "disagree": 0}, "mean_difference": 0.055, "mean_absolute_difference_as_percent_of_the_mean_size": 4.3, "mean_absolute_difference_in_changes_between_members_as_percent_of_their_mean_size": 12.5}, "CCSD(T) against ωB97M-V": {"on_each_member's_sign": {"agree": 2, "disagree": 0}, "on_each_pair's_order": {"agree": 1, "disagree": 0}, "mean_difference": -0.025, "mean_absolute_difference_as_percent_of_the_mean_size": 2.2, "mean_absolute_difference_in_changes_between_members_as_percent_of_their_mean_size": 6.5}}}]}